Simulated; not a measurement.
{"series": "Paramagnetic Tc on a cation's site, where that cation's formal charge and the defect's charge add to +6, with S = 1/2", "what_changes": "the host or the site, and with them perhaps the atom that holds the spin", "about": "These values are gathered from the members' own records, and the series may have further members that aren't given here. A pair of members is compared in the methods that have both. The methods disagree on it if two put it in opposite orders, each by more than any stated margin, and it's otherwise too close to tell if one is within that margin. Signs are counted likewise. A percentage is null where the mean size is within the margin. Agreement between methods doesn't show that they're right.", "quantities": [{"quantity": "the isotropic hyperfine coupling of ⁹⁹Tc, in MHz", "methods_and_checks": ["These are calculated by DFT in VASP, in HSE06, a dielectric-dependent PBE0, r²SCAN and PBEsol, all at HSE06's static structure, with no spin–orbit coupling. Even in the hybrids, a small isotropic part can be off by tens of per cent or more for that reason, as each record's tests on radicals show. Each cell has one k-point. For the same spin density a coupling goes as 1/S. Against measured couplings, HSE06's median error in size was 7% for nuclei other than transition-metal guests' own, which passed our check, and 39% for those, which missed it: d³ and d⁵ ions were too small, and the d⁷ and d⁸ ions of Co, Ni and Cu too large."], "members": [{"member": "Tc_Al(+3) in α-Al₂O₃", "HSE06": -336.0, "DD-PBE0": -374.0, "r²SCAN": -329.0, "PBEsol": -228.0}, {"member": "Tc_Ga(+3) in crystalline InGaZnO₄, with Ga and Zn ordered in rows", "note": "its own record has a further note. The energy changes little in HSE06 as the spin is shared otherwise among its atoms, so a real centre may share it otherwise, or show an average."}, {"member": "Tc_Ga(+3) in β-Ga₂O₃", "note": "on site 1 of Ga's 2 kinds (4 O at a mean 1.84 Å in the crystal)", "HSE06": -167.0, "DD-PBE0": -185.0, "r²SCAN": -144.0, "PBEsol": -55.4}, {"member": "Tc_Ge(+2) in rutile GeO₂", "HSE06": -251.0, "DD-PBE0": -269.0, "r²SCAN": -247.0, "PBEsol": -122.0}, {"member": "Tc_Hf(+2) in monoclinic HfO₂", "HSE06": -315.0, "DD-PBE0": -320.0, "r²SCAN": -303.0, "PBEsol": -201.0}, {"member": "Tc_In(+3) in bixbyite In₂O₃", "note": "on site 2 of In's 2 kinds (6 O at a mean 2.19 Å in the crystal)", "HSE06": -345.0, "DD-PBE0": -353.0, "r²SCAN": -327.0, "PBEsol": -219.0}, {"member": "Tc_Si(+2) in α-quartz SiO₂", "HSE06": -232.0, "DD-PBE0": -298.0, "r²SCAN": -207.0, "PBEsol": -133.0}, {"member": "Tc_Si(+2) in β-Si₃N₄", "HSE06": -256.0, "DD-PBE0": -268.0, "r²SCAN": -244.0, "PBEsol": -164.0}, {"member": "Tc_Sn(+2) in rutile SnO₂", "HSE06": -280.0, "DD-PBE0": -294.0, "r²SCAN": -268.0, "PBEsol": -145.0}, {"member": "Tc_Ti(+2) in rutile TiO₂", "HSE06": -326.0, "DD-PBE0": -304.0, "r²SCAN": -317.0, "PBEsol": -210.0}, {"member": "Tc_Ti(+2) in tetragonal SrTiO₃", "note": "its own record has a further note", "HSE06": -332.0, "DD-PBE0": -318.0, "r²SCAN": -306.0, "PBEsol": -208.0}, {"member": "Tc_Zr(+2) in monoclinic ZrO₂", "note": "a small coupling of Zr is rough", "HSE06": -308.0, "DD-PBE0": -308.0, "r²SCAN": -295.0, "PBEsol": -195.0}]}, {"quantity": "the net spin in the space that is nearer to the guest than to any other atom, in electrons", "methods_and_checks": ["These are calculated by DFT in VASP, in HSE06, a dielectric-dependent PBE0, r²SCAN and PBEsol, all at HSE06's static structure, with no spin–orbit coupling. Even in the hybrids, a small isotropic part can be off by tens of per cent or more for that reason, as each record's tests on radicals show. Each cell has one k-point. For the same spin density a coupling goes as 1/S. Against measured couplings, HSE06's median error in size was 7% for nuclei other than transition-metal guests' own, which passed our check, and 39% for those, which missed it: d³ and d⁵ ions were too small, and the d⁷ and d⁸ ions of Co, Ni and Cu too large."], "members": [{"member": "Tc_Al(+3) in α-Al₂O₃", "HSE06": 0.761, "DD-PBE0": 0.777, "r²SCAN": 0.76, "PBEsol": 0.683}, {"member": "Tc_Ga(+3) in crystalline InGaZnO₄, with Ga and Zn ordered in rows", "note": "its own record has a further note. The energy changes little in HSE06 as the spin is shared otherwise among its atoms, so a real centre may share it otherwise, or show an average.", "HSE06": 0.703, "DD-PBE0": 0.703, "r²SCAN": 0.698, "PBEsol": 0.635}, {"member": "Tc_Ga(+3) in β-Ga₂O₃", "note": "on site 1 of Ga's 2 kinds (4 O at a mean 1.84 Å in the crystal)", "HSE06": 0.692, "DD-PBE0": 0.696, "r²SCAN": 0.676, "PBEsol": 0.624}, {"member": "Tc_Ge(+2) in rutile GeO₂", "HSE06": 0.846, "DD-PBE0": 0.846, "r²SCAN": 0.825, "PBEsol": 0.729}, {"member": "Tc_Hf(+2) in monoclinic HfO₂", "HSE06": 0.816, "DD-PBE0": 0.805, "r²SCAN": 0.791, "PBEsol": 0.706}, {"member": "Tc_In(+3) in bixbyite In₂O₃", "note": "on site 2 of In's 2 kinds (6 O at a mean 2.19 Å in the crystal)", "HSE06": 0.78, "DD-PBE0": 0.775, "r²SCAN": 0.759, "PBEsol": 0.683}, {"member": "Tc_Si(+2) in α-quartz SiO₂", "HSE06": 0.659, "DD-PBE0": 0.687, "r²SCAN": 0.652, "PBEsol": 0.611}, {"member": "Tc_Si(+2) in β-Si₃N₄", "HSE06": 0.685, "DD-PBE0": 0.686, "r²SCAN": 0.673, "PBEsol": 0.598}, {"member": "Tc_Sn(+2) in rutile SnO₂", "HSE06": 0.844, "DD-PBE0": 0.842, "r²SCAN": 0.821, "PBEsol": 0.723}, {"member": "Tc_Ti(+2) in rutile TiO₂", "HSE06": 0.8, "DD-PBE0": 0.765, "r²SCAN": 0.774, "PBEsol": 0.69}, {"member": "Tc_Ti(+2) in tetragonal SrTiO₃", "note": "its own record has a further note", "HSE06": 0.711, "DD-PBE0": 0.689, "r²SCAN": 0.681, "PBEsol": 0.591}, {"member": "Tc_Zr(+2) in monoclinic ZrO₂", "note": "a small coupling of Zr is rough", "HSE06": 0.806, "DD-PBE0": 0.79, "r²SCAN": 0.78, "PBEsol": 0.698}], "agreement": {"margin": 0.02, "all methods": {"on_each_member's_sign": {"agree": 12, "disagree": 0}, "on_each_pair's_order": {"agree": 46, "disagree": 0, "too_close_to_tell": 20}}, "DD-PBE0 against HSE06": {"on_each_member's_sign": {"agree": 12, "disagree": 0}, "on_each_pair's_order": {"agree": 47, "disagree": 0, "too_close_to_tell": 19}, "mean_difference": -0.0035, "mean_absolute_difference_as_percent_of_the_mean_size": 1.5, "mean_absolute_difference_in_changes_between_members_as_percent_of_their_mean_size": 24.3}, "r²SCAN against HSE06": {"on_each_member's_sign": {"agree": 12, "disagree": 0}, "on_each_pair's_order": {"agree": 52, "disagree": 0, "too_close_to_tell": 14}, "mean_difference": -0.0177, "mean_absolute_difference_as_percent_of_the_mean_size": 2.3, "mean_absolute_difference_in_changes_between_members_as_percent_of_their_mean_size": 14.1}, "PBEsol against HSE06": {"on_each_member's_sign": {"agree": 12, "disagree": 0}, "on_each_pair's_order": {"agree": 47, "disagree": 0, "too_close_to_tell": 19}, "mean_difference": -0.0943, "mean_absolute_difference_as_percent_of_the_mean_size": 12.4, "mean_absolute_difference_in_changes_between_members_as_percent_of_their_mean_size": 36.0}}}]}